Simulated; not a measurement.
{"material": "P-3m1 La₂O₂S(0001) on C2/c Y₂SiO₅(10-1)", "family": "junctions of semiconductors and insulators", "design": {"substrate": "Y2SiO5", "film": "La2O2S", "fit": 1}, "method": "One abrupt interface between two stoichiometric slabs in vacuum, at 0 K, with the film strained to the substrate. Indices are on the axes of each space group's standard setting. Each crystal was relaxed beforehand in r²SCAN+rVV10 in VASP. The learned potential PET-MAD ranked its faces and endings, and with D3 chose the arrangement, and but for magnetic metals and some other magnets set the film's thinning and inner displacements and each slab's far face, which DFT holds as they are. r²SCAN+rVV10 in our DFT code (PAW, 480 eV, dipole correction) relaxed up to 6 Å on each side of the interface, and the same atoms of each slab alone, for up to three pairs of endings. The values are those of the pair with the highest work of separation less the cost of its two cuts, which is the potential's less what the bare slabs gain in DFT. Band edges are those of the unstrained bulk crystals in HSE06, plus any spin–orbit shift from r²SCAN in VASP, lined up by the atoms' potentials in each slab's middle, and followed to the interface along any field there.", "check_against_measurements": {"summary": "The valence offsets were compared with published measurements on 103 pairs, whatever face was measured, and the conduction offsets on 40, many of them derived from measured gaps. They were 0.91 and 0.93 eV off (root mean square). Half of the valence offsets were within 0.38 eV, but 19 missed by over 1 eV, and the worst by 3.9 eV. Sorted afterwards, those with a face that is said to be made neutral by a partly filled plane, or with a warning of a field, did no better than predicting no change, and those with a gap of over 6 eV were about 1.2 eV off. The work and the dipole are unchecked. About a fifth of the library was added after this comparison: most of its magnets, ordered alloys and semimetals, every crystal of over 24 atoms, and those with Pr, Nd or a noble gas.", "properties": {"valence offset": {"bar": "missed, with a mean error in a change of 0.92 eV, against a bar of 0.35 and 1.76 for predicting no change", "least_change_taken_as_resolved": "0.95 eV"}, "conduction offset": {"bar": "missed, with a mean error in a change of 0.70 eV, against a bar of 0.35 and 1.42 for predicting no change", "least_change_taken_as_resolved": "0.95 eV"}}}, "known_limit": "Our DFT code often warns that a k-mesh, which is shifted off Γ, lacks the crystal's symmetry. For 107 bulk crystals with that warning, the HSE06 gaps were within 0.1 eV of VASP's. Its effect on the slabs is untested.", "warnings": ["Only those faces of Y₂SiO₅ that have small cells were tried, so it may have one of lower energy.", "Nothing tests how far the two crystals would react in time, or whether this interface could be grown. Other faces, endings or oxygen contents can give very different values."], "caution": "Some of these results are doubtful; see the notes after them.", "substrate": {"formula": "Y2SiO5", "space_group": "C2/c", "lattice_lengths_A": [14.412, 6.704, 10.377], "face": "(10-1)", "cells_in_the_ending": 1, "outer_planes_before_relaxing": "O₄, Y₂ at 0.4 Å, Si₂O₂ at 1.0 Å, Y₂O₂ at 1.7 Å", "on_the_relaxed_bare_face": "each element's outermost atom lies at a depth of 0.0 Å for O, 0.7 Å for Y and 0.8 Å for Si", "hse06_gap_eV": 6.56, "r2scan_rvv10_gap_without_spin_orbit_coupling_eV": 5.42, "spin_orbit_coupling_included": true, "bare_ionisation_energy_eV": 8.19, "bare_electron_affinity_eV": 1.63}, "film": {"formula": "La2O2S", "space_group": "P-3m1", "lattice_lengths_A": [4.042, 4.042, 6.931], "face": "(0001)", "cells_in_the_ending": 1, "outer_planes_before_relaxing": "O, La at 0.6 Å, S at 2.6 Å", "on_the_relaxed_bare_face": "each element's outermost atom lies at a depth of 0.0 Å for O, 0.6 Å for La and 2.5 Å for S", "note": "The lattice lengths are the unstrained crystal's, and the bare levels the strained film's.", "hse06_gap_eV": 4.08, "r2scan_rvv10_gap_without_spin_orbit_coupling_eV": 3.34, "spin_orbit_coupling_included": true, "bare_ionisation_energy_eV": 5.62, "bare_electron_affinity_eV": 1.54}, "fit": "6 cells of La₂O₂S(0001) on 1 of Y₂SiO₅(10-1), with [1-100] along [010], in 83.7 Å² and 218 atoms; the film is strained by +3.0% and −4.2% in the plane and +0.8% along its normal", "values": {"valence_offset_eV": 1.52, "conduction_offset_eV": -0.96, "work_of_separation_J_per_m2": 1.1, "shortest_distance_across_A": 2.07, "interface_dipole_eV": -1.05, "alignment": "straddling (type I), with the lower conduction edge in La₂O₂S and the higher valence edge in La₂O₂S"}, "standard_errors": {}, "definitions": {"valence_offset_eV": "The film's valence edge less the substrate's.", "conduction_offset_eV": "The film's conduction edge less the substrate's.", "work_of_separation_J_per_m2": "The energy to part the interface into two relaxed slabs, with the film still strained.", "shortest_distance_across_A": "The shortest distance between an atom of the substrate and one of the film.", "interface_dipole_eV": "How far joining raises the film's levels against the substrate's, from where a common vacuum level puts them."}, "search": ["the learned potential PET-MAD, with D3's dispersion, relaxed 32 placings of 2 pairs of endings, and has a work of separation of 1.18 J/m² for this one", "Y₂SiO₅ ends, before relaxing and in one cell of its face, in O₄, Y₂ at 0.4 Å, Si₂O₂ at 1.0 Å, Y₂O₂ at 1.7 Å", "La₂O₂S ends, before relaxing and in one cell of its face, in O, La at 0.6 Å, S at 2.6 Å"], "other_endings": ["in the same DFT with Y₂SiO₅ ending in O₂, Y₂O₂ at 0.4 Å, Si₂O₂ at 1.2 Å, Y₂O₂ at 1.8 Å, which ranks 0.10 J/m² behind: valence offset +1.30 eV, conduction offset −1.17 eV, dipole −0.25 eV and work of separation 1.13 J/m², with a bare ionisation energy of 7.17 eV for Y₂SiO₅ and O–Y nearest across (its joined cell's furthest atom, of O, moved 2.02 Å; less sure, for a rearranged joined cell)"], "bonding": "shortest distance across 2.07 Å (O–Y, the film's atom first); contacts within 1.17 times their covalent radii and 0.7 Å of both atoms' shortest: O–Y 6.0 per nm² at 2.07–2.68 Å, La–O 9.6 per nm² at 2.35–2.96 Å", "structure": {"cell_A": [[6.704, 0.0, 0.0], [0.0, 12.488, 0.0], [0.0, 0.0, 53.76]], "symbols": "O O O O Y Y O O Si Si Y Y O O O O O O O O Y Y Si Si O O Y Y O O O O O O O O Y Y O O Si Si Y Y O O O O O O O O Y Y Si Si O O Y Y O O O O O O O O Y Y O O Si Si Y Y O O O O O O O O Y Y Si Si O O Y Y O O O O O O O O Y Y O O Si Si Y Y O O O O O O O O Y Y Si Si O O Y Y O O O O O La S La O O La S La O O La S La O O La S La O O La S La O O La S La O O La S La O O La S La O O La S La O O La S La O O La S La O O La S La O O La S La O O La S La O O La S La O O La S La O O La S La O O La S La O", "substrate_atoms": 128, "positions_from_the_learned_potential_A": [[1.58, 6.9, 6.99], [1.78, 0.65, 6.98], [0.39, 9.42, 6.82], [2.98, 3.18, 6.85], [1.71, 4.81, 7.55], [1.65, 11.05, 7.54], [3.74, 10.59, 7.78], [6.33, 4.35, 7.78], [0.77, 8.1, 7.68], [2.59, 1.86, 7.7], [5.97, 2.32, 8.49], [4.08, 8.55, 8.49], [1.82, 8.75, 8.81], [1.52, 2.51, 8.81], [3.91, 1.32, 8.53], [6.14, 7.56, 8.51], [6.33, 0.09, 9.18], [3.73, 6.33, 9.18], [1.38, 5.3, 9.76], [1.97, 11.54, 9.75], [4.23, 11.78, 9.59], [5.83, 5.54, 9.58], [2.75, 5.92, 10.42], [0.6, 12.17, 10.41], [5.97, 3.35, 10.37], [4.09, 9.59, 10.37], [1.71, 9.34, 10.95], [1.65, 3.1, 10.95], [3.37, 4.61, 11.15], [6.68, 10.86, 11.14], [2.44, 7.16, 11.38], [0.92, 0.92, 11.38], [4.31, 12.09, 11.9], [5.74, 5.85, 11.9], [3.34, 2.12, 12.19], [0.01, 8.36, 12.19], [4.99, 9.9, 12.38], [5.06, 3.65, 12.38], [0.65, 3.32, 12.86], [2.7, 9.57, 12.86], [3.96, 0.81, 12.93], [6.09, 7.05, 12.93], [2.5, 7.41, 13.6], [0.85, 1.17, 13.6], [5.29, 1.43, 13.68], [4.77, 7.67, 13.68], [0.44, 6.56, 14.08], [2.91, 0.32, 14.08], [2.91, 5.28, 14.28], [0.44, 11.52, 14.28], [4.77, 10.41, 14.68], [5.29, 4.16, 14.68], [0.85, 4.43, 14.75], [2.5, 10.67, 14.75], [6.09, 11.03, 15.42], [3.96, 4.79, 15.42], [2.7, 8.52, 15.5], [0.65, 2.27, 15.5], [5.06, 1.94, 15.98], [4.99, 8.19, 15.98], [0.01, 9.72, 16.17], [3.34, 3.47, 16.17], [5.72, 12.25, 16.42], [4.33, 6.0, 16.42], [0.98, 4.72, 17.0], [2.37, 10.96, 17.0], [6.7, 7.25, 17.26], [3.36, 1.0, 17.26], [1.64, 2.53, 17.45], [1.71, 8.78, 17.45], [4.0, 8.45, 17.93], [6.06, 2.2, 17.93], [0.61, 5.93, 18.0], [2.74, 12.18, 18.0], [5.86, 0.05, 18.67], [4.2, 6.29, 18.67], [1.94, 6.56, 18.74], [1.41, 0.31, 18.74], [3.79, 11.69, 19.14], [6.27, 5.44, 19.14], [6.27, 10.4, 19.34], [3.79, 4.16, 19.34], [1.41, 3.05, 19.75], [1.94, 9.29, 19.75], [4.2, 9.55, 19.82], [5.86, 3.31, 19.82], [2.74, 3.67, 20.49], [0.61, 9.91, 20.49], [6.06, 1.16, 20.56], [4.0, 7.4, 20.56], [1.71, 7.07, 21.04], [1.64, 0.82, 21.04], [3.38, 2.35, 21.22], [6.67, 8.6, 21.23], [2.36, 4.89, 21.48], [0.99, 11.11, 21.51], [4.19, 9.78, 22.07], [5.85, 3.52, 22.01], [3.26, 12.34, 22.43], [0.09, 6.1, 22.35], [4.93, 7.64, 22.49], [5.11, 1.37, 22.46], [0.72, 1.15, 23.09], [2.61, 7.4, 23.1], [3.97, 11.01, 23.05], [6.05, 4.78, 22.95], [2.33, 5.25, 23.73], [0.98, 11.52, 23.85], [5.41, 11.65, 23.53], [4.64, 5.43, 23.44], [0.17, 4.4, 24.33], [3.14, 10.66, 24.43], [2.79, 3.2, 24.35], [0.56, 9.52, 24.8], [4.88, 8.16, 24.76], [5.17, 2.0, 24.68], [0.84, 2.19, 25.17], [2.53, 8.26, 25.21], [6.2, 8.63, 25.61], [3.87, 2.67, 25.43], [3.11, 6.11, 25.65], [0.28, 0.06, 25.71], [4.8, 12.35, 25.63], [5.35, 5.73, 25.62], [0.32, 7.21, 25.83], [3.08, 1.37, 26.05], [5.76, 9.17, 27.07], [4.43, 3.77, 26.48], [6.45, 7.67, 46.94], [5.35, 9.75, 46.36], [4.23, 7.67, 44.38], [6.48, 7.68, 42.41], [5.41, 9.76, 41.77], [6.45, 7.68, 39.99], [5.38, 9.76, 39.35], [4.26, 7.68, 37.39], [6.49, 7.68, 35.43], [5.41, 9.76, 34.79], [6.45, 7.68, 33.0], [5.39, 9.75, 32.38], [4.33, 7.71, 30.4], [0.01, 7.6, 28.52], [4.51, 11.48, 27.48], [6.45, 11.83, 46.94], [5.35, 1.43, 46.36], [4.23, 11.84, 44.38], [6.48, 11.84, 42.41], [5.41, 1.43, 41.77], [6.45, 11.84, 39.99], [5.38, 1.43, 39.35], [4.26, 11.84, 37.39], [6.49, 11.84, 35.43], [5.41, 1.43, 34.79], [6.45, 11.84, 33.0], [5.38, 1.44, 32.37], [4.34, 11.84, 30.57], [6.57, 11.94, 28.46], [5.5, 1.47, 27.81], [3.1, 9.75, 46.94], [2.0, 11.83, 46.36], [0.88, 9.76, 44.38], [3.12, 9.76, 42.41], [2.06, 11.84, 41.77], [3.1, 9.76, 39.99], [2.03, 11.84, 39.35], [0.9, 9.76, 37.39], [3.13, 9.76, 35.43], [2.06, 11.84, 34.79], [3.1, 9.76, 33.0], [2.02, 11.84, 32.37], [0.91, 9.71, 30.41], [3.31, 9.86, 28.54], [2.02, 11.71, 28.14], [6.45, 3.51, 46.94], [5.35, 5.59, 46.36], [4.23, 3.51, 44.38], [6.48, 3.51, 42.41], [5.41, 5.6, 41.77], [6.45, 3.51, 39.99], [5.38, 5.59, 39.35], [4.26, 3.51, 37.39], [6.49, 3.52, 35.43], [5.41, 5.6, 34.79], [6.45, 3.51, 33.0], [5.37, 5.6, 32.33], [4.11, 3.51, 30.33], [6.27, 3.51, 28.45], [5.32, 5.84, 27.8], [3.1, 1.42, 46.94], [2.0, 3.51, 46.36], [0.88, 1.43, 44.38], [3.12, 1.43, 42.41], [2.06, 3.52, 41.77], [3.1, 1.43, 39.99], [2.03, 3.51, 39.35], [0.9, 1.43, 37.39], [3.13, 1.43, 35.43], [2.06, 3.52, 34.79], [3.1, 1.43, 33.0], [2.02, 3.51, 32.36], [0.92, 1.49, 30.4], [3.25, 1.11, 28.47], [1.37, 3.59, 27.09], [3.1, 5.59, 46.94], [2.0, 7.67, 46.36], [0.88, 5.59, 44.38], [3.12, 5.59, 42.41], [2.06, 7.68, 41.77], [3.1, 5.59, 39.99], [2.03, 7.67, 39.35], [0.9, 5.59, 37.39], [3.13, 5.6, 35.43], [2.06, 7.68, 34.79], [3.1, 5.59, 33.0], [2.05, 7.68, 32.35], [0.99, 5.54, 30.31], [2.94, 5.44, 27.88], [2.29, 8.03, 27.52]], "relaxed_positions_A": [[1.58, 6.9, 6.99], [1.78, 0.65, 6.98], [0.39, 9.42, 6.82], [2.98, 3.18, 6.85], [1.71, 4.81, 7.55], [1.65, 11.05, 7.54], [3.74, 10.59, 7.78], [6.33, 4.35, 7.78], [0.77, 8.1, 7.68], [2.59, 1.86, 7.7], [5.97, 2.32, 8.49], [4.08, 8.55, 8.49], [1.82, 8.75, 8.81], [1.52, 2.51, 8.81], [3.91, 1.32, 8.53], [6.14, 7.56, 8.51], [6.33, 0.09, 9.18], [3.73, 6.33, 9.18], [1.38, 5.3, 9.76], [1.97, 11.54, 9.75], [4.23, 11.78, 9.59], [5.83, 5.54, 9.58], [2.75, 5.92, 10.42], [0.6, 12.17, 10.41], [5.97, 3.35, 10.37], [4.09, 9.59, 10.37], [1.71, 9.34, 10.95], [1.65, 3.1, 10.95], [3.37, 4.61, 11.15], [6.68, 10.86, 11.14], [2.44, 7.16, 11.38], [0.92, 0.92, 11.38], [4.31, 12.09, 11.9], [5.74, 5.85, 11.9], [3.34, 2.12, 12.19], [0.01, 8.36, 12.19], [4.99, 9.9, 12.38], [5.06, 3.65, 12.38], [0.65, 3.32, 12.86], [2.7, 9.57, 12.86], [3.96, 0.81, 12.93], [6.09, 7.05, 12.93], [2.5, 7.41, 13.6], [0.85, 1.17, 13.6], [5.29, 1.43, 13.68], [4.77, 7.67, 13.68], [0.44, 6.56, 14.08], [2.91, 0.32, 14.08], [2.91, 5.28, 14.28], [0.44, 11.52, 14.28], [4.77, 10.41, 14.68], [5.29, 4.16, 14.68], [0.85, 4.43, 14.75], [2.5, 10.67, 14.75], [6.09, 11.03, 15.42], [3.96, 4.79, 15.42], [2.7, 8.52, 15.5], [0.65, 2.27, 15.5], [5.06, 1.94, 15.98], [4.99, 8.19, 15.98], [0.01, 9.72, 16.17], [3.34, 3.47, 16.17], [5.72, 12.25, 16.42], [4.33, 6.0, 16.42], [0.98, 4.72, 17.0], [2.37, 10.96, 17.0], [6.7, 7.25, 17.26], [3.36, 1.0, 17.26], [1.64, 2.53, 17.45], [1.71, 8.78, 17.45], [4.0, 8.45, 17.93], [6.06, 2.2, 17.93], [0.61, 5.93, 18.0], [2.74, 12.18, 18.0], [5.86, 0.05, 18.67], [4.2, 6.29, 18.67], [1.94, 6.56, 18.74], [1.41, 0.31, 18.74], [3.79, 11.69, 19.14], [6.27, 5.44, 19.14], [6.27, 10.4, 19.34], [3.79, 4.16, 19.34], [1.41, 3.05, 19.75], [1.94, 9.29, 19.75], [4.2, 9.55, 19.82], [5.86, 3.31, 19.82], [2.74, 3.67, 20.49], [0.61, 9.91, 20.49], [6.06, 1.16, 20.56], [4.0, 7.4, 20.56], [1.71, 7.07, 21.04], [1.64, 0.82, 21.04], [3.39, 2.35, 21.21], [6.67, 8.6, 21.23], [2.36, 4.89, 21.48], [0.98, 11.12, 21.5], [4.2, 9.79, 22.06], [5.85, 3.52, 22.01], [3.27, 12.35, 22.43], [0.08, 6.1, 22.33], [4.93, 7.64, 22.5], [5.11, 1.37, 22.47], [0.72, 1.16, 23.08], [2.61, 7.4, 23.1], [3.98, 11.02, 23.06], [6.05, 4.79, 22.94], [2.33, 5.26, 23.74], [0.99, 11.52, 23.84], [5.41, 11.67, 23.55], [4.63, 5.44, 23.43], [0.18, 4.41, 24.32], [3.14, 10.63, 24.42], [2.81, 3.22, 24.34], [0.54, 9.54, 24.8], [4.86, 8.15, 24.76], [5.19, 2.02, 24.67], [0.86, 2.19, 25.16], [2.51, 8.26, 25.21], [6.18, 8.63, 25.6], [3.88, 2.68, 25.41], [3.12, 6.12, 25.65], [0.32, 0.07, 25.68], [4.85, 12.38, 25.65], [5.35, 5.73, 25.61], [0.31, 7.21, 25.81], [3.09, 1.37, 26.01], [5.74, 9.17, 27.07], [4.44, 3.78, 26.47], [6.43, 7.67, 46.93], [5.33, 9.75, 46.35], [4.21, 7.67, 44.38], [6.46, 7.67, 42.41], [5.39, 9.76, 41.77], [6.43, 7.67, 39.98], [5.36, 9.75, 39.34], [4.24, 7.67, 37.38], [6.47, 7.68, 35.43], [5.39, 9.76, 34.79], [6.43, 7.67, 33.0], [5.37, 9.74, 32.37], [4.31, 7.7, 30.37], [-0.01, 7.6, 28.52], [4.49, 11.49, 27.49], [6.43, 11.83, 46.93], [5.33, 1.43, 46.35], [4.21, 11.83, 44.38], [6.46, 11.84, 42.41], [5.39, 1.43, 41.77], [6.43, 11.84, 39.98], [5.36, 1.43, 39.34], [4.24, 11.84, 37.38], [6.47, 11.84, 35.43], [5.39, 1.43, 34.79], [6.43, 11.84, 33.0], [5.36, 1.44, 32.37], [4.32, 11.85, 30.56], [6.55, 11.93, 28.51], [5.51, 1.45, 27.73], [3.08, 9.75, 46.93], [1.98, 11.83, 46.35], [0.86, 9.75, 44.38], [3.1, 9.76, 42.41], [2.04, 11.84, 41.77], [3.08, 9.76, 39.98], [2.01, 11.84, 39.34], [0.88, 9.76, 37.38], [3.11, 9.76, 35.43], [2.04, 11.84, 34.79], [3.08, 9.76, 33.0], [2.01, 11.84, 32.37], [0.89, 9.7, 30.4], [3.28, 9.86, 28.55], [1.99, 11.74, 28.16], [6.43, 3.5, 46.93], [5.33, 5.59, 46.35], [4.21, 3.51, 44.38], [6.46, 3.51, 42.41], [5.39, 5.59, 41.77], [6.43, 3.51, 39.98], [5.36, 5.59, 39.34], [4.24, 3.51, 37.38], [6.47, 3.51, 35.43], [5.39, 5.59, 34.79], [6.43, 3.51, 33.0], [5.35, 5.6, 32.33], [4.1, 3.51, 30.31], [6.28, 3.49, 28.45], [5.34, 5.83, 27.79], [3.08, 1.42, 46.93], [1.98, 3.51, 46.35], [0.86, 1.43, 44.38], [3.1, 1.43, 42.41], [2.04, 3.51, 41.77], [3.08, 1.43, 39.98], [2.01, 3.51, 39.34], [0.88, 1.43, 37.38], [3.11, 1.43, 35.43], [2.04, 3.51, 34.79], [3.08, 1.43, 33.0], [2.01, 3.5, 32.35], [0.9, 1.5, 30.39], [3.22, 1.13, 28.45], [1.4, 3.57, 27.11], [3.08, 5.59, 46.93], [1.98, 7.67, 46.35], [0.86, 5.59, 44.38], [3.1, 5.59, 42.41], [2.04, 7.68, 41.77], [3.08, 5.59, 39.98], [2.01, 7.67, 39.34], [0.88, 5.59, 37.38], [3.11, 5.59, 35.43], [2.04, 7.68, 34.79], [3.08, 5.59, 33.0], [2.03, 7.67, 32.35], [0.97, 5.54, 30.31], [2.97, 5.46, 27.91], [2.27, 8.04, 27.52]], "largest_force_eV_per_A": 0.012}, "notes_on_the_results": {"warnings": ["The joined cell has rearranged, moving an atom of O in La₂O₂S by 2.0 Å, and another search could end elsewhere."]}, "run_times": ["structure search with the learned potential PET-MAD and D3 (218 atoms): 819 s on 16 vCPUs (AMD EPYC).", "r²SCAN+rVV10 potentials and edges of a bulk crystal in our DFT code, 2 runs (5 to 32 atoms): 5 to 22 s each on 16 vCPUs (AMD EPYC, Intel Xeon).", "HSE06 band edges of a bulk crystal in our DFT code (32 atoms): 7 s on 60 vCPUs (AMD EPYC).", "HSE06 band edges of a bulk crystal in our DFT code (5 atoms): 8 s on 16 vCPUs (AMD EPYC).", "r²SCAN+rVV10 relaxation of a slab in our DFT code, 5 runs (90 to 218 atoms): 55 to 1,196 s each on 16 vCPUs (AMD EPYC).", "r²SCAN+rVV10 single point of a slab in our DFT code, 5 runs (90 to 218 atoms): 24 to 316 s each on 16 vCPUs (AMD EPYC, Intel Xeon)."]}